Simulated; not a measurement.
{"material": "P-3m1 Hf₂N₂S(0001) on P-3m1 CaZn₂P₂(0001)", "family": "junctions of semiconductors and insulators", "design": {"substrate": "CaZn2P2", "film": "Hf2N2S", "fit": 1}, "method": "One abrupt interface between two stoichiometric slabs in vacuum, at 0 K, with the film strained to the substrate. Indices are on the axes of each space group's standard setting. Each crystal was relaxed beforehand in r²SCAN+rVV10 in VASP. The learned potential PET-MAD ranked its faces and endings, and with D3 chose the arrangement, and but for magnetic metals and some other magnets set the film's thinning and inner displacements and each slab's far face, which DFT holds as they are. r²SCAN+rVV10 in our DFT code (PAW, 480 eV, dipole correction) relaxed up to 6 Å on each side of the interface, and the same atoms of each slab alone, for up to three pairs of endings. The values are those of the pair with the highest work of separation less the cost of its two cuts, which is the potential's less what the bare slabs gain in DFT. Band edges are those of the unstrained bulk crystals in HSE06, plus any spin–orbit shift from r²SCAN in VASP, lined up by the atoms' potentials in each slab's middle, and followed to the interface along any field there.", "check_against_measurements": {"summary": "The valence offsets were compared with published measurements on 103 pairs, whatever face was measured, and the conduction offsets on 40, many of them derived from measured gaps. They were 0.91 and 0.93 eV off (root mean square). Half of the valence offsets were within 0.38 eV, but 19 missed by over 1 eV, and the worst by 3.9 eV. Sorted afterwards, those with a face that is said to be made neutral by a partly filled plane, or with a warning of a field, did no better than predicting no change, and those with a gap of over 6 eV were about 1.2 eV off. The work and the dipole are unchecked. About a fifth of the library was added after this comparison: most of its magnets, ordered alloys and semimetals, every crystal of over 24 atoms, and those with Pr, Nd or a noble gas.", "properties": {"valence offset": {"bar": "missed, with a mean error in a change of 0.92 eV, against a bar of 0.35 and 1.76 for predicting no change", "least_change_taken_as_resolved": "0.95 eV"}, "conduction offset": {"bar": "missed, with a mean error in a change of 0.70 eV, against a bar of 0.35 and 1.42 for predicting no change", "least_change_taken_as_resolved": "0.95 eV"}}}, "warnings": ["Nothing tests how far the two crystals would react in time, or whether this interface could be grown. Other faces, endings or oxygen contents can give very different values."], "substrate": {"formula": "CaZn2P2", "space_group": "P-3m1", "lattice_lengths_A": [4.004, 4.004, 6.79], "face": "(0001)", "cells_in_the_ending": 1, "outer_planes_before_relaxing": "Zn, P at 0.7 Å, Ca at 2.5 Å", "on_the_relaxed_bare_face": "each element's outermost atom lies at a depth of 0.0 Å for Zn, 0.4 Å for P and 2.3 Å for Ca", "hse06_gap_eV": 1.5, "r2scan_rvv10_gap_without_spin_orbit_coupling_eV": 1.08, "spin_orbit_coupling_included": true, "bare_ionisation_energy_eV": 4.83, "bare_electron_affinity_eV": 3.33}, "film": {"formula": "Hf2N2S", "space_group": "P-3m1", "lattice_lengths_A": [3.571, 3.571, 6.394], "face": "(0001)", "cells_in_the_ending": 1, "outer_planes_before_relaxing": "N, Hf at 0.4 Å, S at 2.3 Å", "on_the_relaxed_bare_face": "each element's outermost atom lies at a depth of 0.0 Å for N, 0.6 Å for Hf and 2.5 Å for S", "note": "The lattice lengths are the unstrained crystal's, and the bare levels the strained film's.", "hse06_gap_eV": 1.75, "r2scan_rvv10_gap_without_spin_orbit_coupling_eV": 1.18, "spin_orbit_coupling_included": true, "bare_ionisation_energy_eV": 6.11, "bare_electron_affinity_eV": 4.36}, "fit": "4 cells of Hf₂N₂S(0001) on 3 of CaZn₂P₂(0001), with [2-1-10] along [1-100], in 41.6 Å² and 140 atoms; the film is strained by −2.9% and −2.9% in the plane and +2.1% along its normal", "values": {"valence_offset_eV": -0.93, "conduction_offset_eV": -0.68, "work_of_separation_J_per_m2": 0.6, "shortest_distance_across_A": 2.39, "interface_dipole_eV": 0.34, "alignment": "staggered (type II), with the lower conduction edge in Hf₂N₂S and the higher valence edge in CaZn₂P₂"}, "standard_errors": {}, "definitions": {"valence_offset_eV": "The film's valence edge less the substrate's.", "conduction_offset_eV": "The film's conduction edge less the substrate's.", "work_of_separation_J_per_m2": "The energy to part the interface into two relaxed slabs, with the film still strained.", "shortest_distance_across_A": "The shortest distance between an atom of the substrate and one of the film.", "interface_dipole_eV": "How far joining raises the film's levels against the substrate's, from where a common vacuum level puts them."}, "search": ["the learned potential PET-MAD, with D3's dispersion, relaxed 32 placings, and has a work of separation of 0.67 J/m² for this one", "CaZn₂P₂ ends, before relaxing and in one cell of its face, in Zn, P at 0.7 Å, Ca at 2.5 Å", "Hf₂N₂S ends, before relaxing and in one cell of its face, in N, Hf at 0.4 Å, S at 2.3 Å"], "other_endings": [], "bonding": "shortest distance across 2.39 Å (N–Zn, the film's atom first); contacts within 1.17 times their covalent radii and 0.7 Å of both atoms' shortest: Hf–P 2.4 per nm² at 2.60 Å", "structure": {"cell_A": [[0.0, 6.935, 0.0], [-6.006, -3.467, 0.0], [0.0, 0.0, 67.2]], "symbols": "Zn P Ca P Zn Zn P Ca P Zn Zn P Ca P Zn Zn P Ca P Zn Zn P Ca P Zn Zn P Ca P Zn Zn P Ca P Zn Zn P Ca P Zn Zn P Ca P Zn Zn P Ca P Zn Zn P Ca P Zn Zn P Ca P Zn N Hf S Hf N N Hf S Hf N N Hf S Hf N N Hf S Hf N N Hf S Hf N N Hf S Hf N N Hf S Hf N N Hf S Hf N N Hf S Hf N N Hf S Hf N N Hf S Hf N N Hf S Hf N N Hf S Hf N N Hf S Hf N N Hf S Hf N N Hf S Hf N", "substrate_atoms": 60, "positions_from_the_learned_potential_A": [[-2.0, 1.16, 7.66], [-4.01, 2.31, 8.01], [-4.0, -0.0, 9.93], [-2.0, 1.16, 11.7], [-4.0, 2.31, 12.39], [-2.0, 1.16, 14.2], [-4.0, 2.31, 14.91], [-4.0, -0.0, 16.69], [-2.0, 1.16, 18.48], [-4.0, 2.31, 19.18], [-2.0, 1.16, 20.99], [-4.0, 2.31, 21.7], [-4.0, -0.0, 23.48], [-2.0, 1.16, 25.27], [-4.0, 2.31, 25.97], [-2.0, 1.16, 27.78], [-4.01, 2.31, 28.47], [-3.96, 0.02, 30.27], [-2.0, 1.16, 32.11], [-4.02, 2.45, 32.73], [-4.01, -2.31, 7.66], [-0.0, 2.31, 8.01], [-0.0, -0.0, 9.93], [-4.0, 4.62, 11.7], [0.0, 2.31, 12.39], [-4.0, -2.31, 14.2], [0.0, 2.31, 14.91], [0.0, 0.0, 16.69], [-4.0, -2.31, 18.48], [0.0, 2.31, 19.18], [-4.0, -2.31, 20.99], [0.0, 2.31, 21.7], [0.0, 0.0, 23.48], [-4.0, -2.31, 25.27], [0.0, 2.31, 25.97], [-4.0, -2.31, 27.78], [-6.0, -1.15, 28.47], [-0.05, 0.03, 30.27], [-4.0, -2.31, 31.84], [-5.88, -1.21, 32.73], [-0.0, 4.62, 7.66], [-2.0, -1.16, 8.01], [-2.0, 3.47, 9.93], [-0.0, 4.62, 11.7], [-2.0, 5.78, 12.39], [0.0, 4.62, 14.2], [-2.0, 5.78, 14.91], [-2.0, 3.47, 16.69], [0.0, 4.62, 18.48], [-2.0, 5.78, 19.18], [0.0, 4.62, 20.99], [-2.0, 5.78, 21.7], [-2.0, 3.47, 23.48], [0.0, 4.62, 25.27], [-2.0, 5.78, 25.97], [0.0, 4.62, 27.78], [-2.0, 5.77, 28.47], [-2.0, 3.41, 30.27], [-6.0, 1.15, 32.17], [-2.11, 5.71, 32.71], [-3.0, 2.88, 59.54], [-2.0, 1.15, 58.95], [-3.99, 1.15, 57.04], [-3.0, 2.88, 55.14], [-2.0, 1.15, 54.64], [-3.0, 2.88, 52.91], [-2.0, 1.15, 52.43], [-4.0, 1.14, 50.51], [-3.0, 2.88, 48.6], [-2.0, 1.15, 48.11], [-3.0, 2.88, 46.38], [-2.0, 1.15, 45.89], [-4.0, 1.14, 43.98], [-3.0, 2.88, 42.07], [-2.0, 1.15, 41.58], [-3.0, 2.89, 39.86], [-2.0, 1.15, 39.34], [-4.02, 1.16, 37.48], [-2.96, 2.89, 35.69], [-2.0, 1.14, 35.15], [-3.0, -0.59, 59.54], [-2.0, 4.61, 58.95], [-3.99, 4.61, 57.04], [-3.0, -0.59, 55.14], [-2.0, 4.61, 54.64], [-3.0, -0.59, 52.91], [-2.0, 4.61, 52.43], [-4.0, 4.61, 50.51], [-3.0, -0.59, 48.6], [-2.0, 4.61, 48.11], [-3.0, -0.59, 46.38], [-2.0, 4.61, 45.89], [-4.0, 4.61, 43.98], [-3.0, -0.59, 42.07], [-2.0, 4.61, 41.58], [-3.0, -0.59, 39.86], [-1.98, 4.61, 39.39], [-4.0, 4.61, 37.45], [-3.03, -0.56, 35.69], [-2.07, 4.71, 34.87], [-6.0, 1.15, 59.54], [-5.0, -0.59, 58.95], [-0.99, 2.88, 57.04], [-6.0, 1.15, 55.14], [-5.0, -0.59, 54.64], [-6.0, 1.15, 52.91], [-5.0, -0.59, 52.43], [-0.99, 2.88, 50.51], [-6.0, 1.15, 48.6], [-5.0, -0.59, 48.11], [-6.0, 1.15, 46.38], [-5.0, -0.59, 45.89], [-0.99, 2.88, 43.98], [-6.0, 1.15, 42.07], [-5.0, -0.59, 41.58], [-6.0, 1.15, 39.88], [-5.0, -0.58, 39.38], [-0.98, 2.89, 37.48], [-6.0, 1.15, 34.78], [-5.05, -0.7, 34.87], [-6.0, -2.32, 59.54], [-5.0, 2.88, 58.95], [-0.99, 6.35, 57.04], [-6.0, -2.32, 55.14], [-5.0, 2.88, 54.64], [-6.0, -2.32, 52.91], [-5.0, 2.88, 52.43], [-0.99, 6.35, 50.51], [-6.0, -2.32, 48.6], [-5.0, 2.88, 48.11], [-6.0, -2.32, 46.38], [-5.0, 2.88, 45.89], [-0.99, 6.35, 43.98], [-6.0, -2.32, 42.07], [-5.0, 2.88, 41.58], [-5.99, -2.32, 39.86], [-5.01, 2.87, 39.39], [-1.0, 6.32, 37.48], [-0.01, 1.1, 35.68], [-4.88, 2.9, 34.87]], "relaxed_positions_A": [[-2.0, 1.16, 7.66], [-4.01, 2.31, 8.01], [-4.0, -0.0, 9.93], [-2.0, 1.16, 11.7], [-4.0, 2.31, 12.39], [-2.0, 1.16, 14.2], [-4.0, 2.31, 14.91], [-4.0, 0.0, 16.69], [-2.0, 1.16, 18.48], [-4.0, 2.31, 19.18], [-2.0, 1.16, 20.99], [-4.0, 2.31, 21.7], [-4.0, 0.0, 23.48], [-2.0, 1.16, 25.27], [-4.0, 2.31, 25.97], [-2.0, 1.16, 27.78], [-4.01, 2.31, 28.48], [-3.96, 0.01, 30.26], [-2.0, 1.16, 32.15], [-4.01, 2.44, 32.74], [-4.01, -2.31, 7.66], [-0.0, 2.31, 8.01], [-0.0, -0.0, 9.93], [-4.0, 4.62, 11.7], [0.0, 2.31, 12.39], [-4.0, -2.31, 14.2], [0.0, 2.31, 14.91], [0.0, 0.0, 16.69], [-4.0, -2.31, 18.48], [0.0, 2.31, 19.18], [-4.0, -2.31, 20.99], [0.0, 2.31, 21.7], [0.0, 0.0, 23.48], [-4.0, -2.31, 25.27], [0.0, 2.31, 25.97], [-4.0, -2.31, 27.78], [-6.0, -1.15, 28.48], [-0.03, 0.03, 30.26], [-4.0, -2.31, 31.9], [-5.89, -1.22, 32.73], [-0.0, 4.62, 7.66], [-2.0, -1.16, 8.01], [-2.0, 3.47, 9.93], [-0.0, 4.62, 11.7], [-2.0, 5.78, 12.39], [0.0, 4.62, 14.2], [-2.0, 5.78, 14.91], [-2.0, 3.47, 16.69], [0.0, 4.62, 18.48], [-2.0, 5.78, 19.18], [0.0, 4.62, 20.99], [-2.0, 5.78, 21.7], [-2.0, 3.47, 23.48], [0.0, 4.62, 25.27], [-2.0, 5.78, 25.97], [0.0, 4.62, 27.78], [-2.0, 5.77, 28.48], [-2.01, 3.42, 30.26], [-6.0, 1.15, 32.21], [-2.11, 5.71, 32.73], [-3.0, 2.88, 59.62], [-2.0, 1.15, 59.03], [-4.0, 1.15, 57.12], [-3.0, 2.88, 55.21], [-2.0, 1.15, 54.72], [-3.0, 2.88, 52.99], [-2.0, 1.15, 52.5], [-4.0, 1.14, 50.59], [-3.0, 2.88, 48.68], [-2.0, 1.15, 48.19], [-3.0, 2.88, 46.46], [-2.0, 1.15, 45.97], [-4.0, 1.14, 44.06], [-3.0, 2.88, 42.15], [-2.0, 1.15, 41.66], [-3.0, 2.89, 39.92], [-2.0, 1.15, 39.41], [-4.02, 1.15, 37.54], [-2.95, 2.9, 35.73], [-2.0, 1.15, 35.21], [-3.0, -0.59, 59.62], [-2.0, 4.61, 59.03], [-4.0, 4.61, 57.12], [-3.0, -0.59, 55.21], [-2.0, 4.61, 54.72], [-3.0, -0.59, 52.99], [-2.0, 4.61, 52.5], [-4.0, 4.61, 50.59], [-3.0, -0.59, 48.68], [-2.0, 4.61, 48.19], [-3.0, -0.59, 46.46], [-2.0, 4.61, 45.97], [-4.0, 4.61, 44.06], [-3.0, -0.59, 42.15], [-2.0, 4.61, 41.66], [-3.0, -0.59, 39.92], [-1.99, 4.61, 39.45], [-4.0, 4.61, 37.48], [-3.04, -0.56, 35.73], [-2.08, 4.71, 34.92], [-6.0, 1.15, 59.62], [-5.0, -0.59, 59.03], [-0.99, 2.88, 57.12], [-6.0, 1.15, 55.21], [-5.0, -0.59, 54.72], [-6.0, 1.15, 52.99], [-5.0, -0.59, 52.5], [-1.0, 2.88, 50.59], [-6.0, 1.15, 48.68], [-5.0, -0.59, 48.19], [-6.0, 1.15, 46.46], [-5.0, -0.59, 45.97], [-1.0, 2.88, 44.06], [-6.0, 1.15, 42.15], [-5.0, -0.59, 41.66], [-6.0, 1.15, 39.95], [-5.01, -0.58, 39.45], [-0.98, 2.89, 37.54], [-6.0, 1.15, 34.81], [-5.04, -0.7, 34.92], [-6.0, -2.32, 59.62], [-5.0, 2.88, 59.03], [-0.99, 6.35, 57.12], [-6.0, -2.32, 55.21], [-5.0, 2.88, 54.72], [-6.0, -2.32, 52.99], [-5.0, 2.88, 52.5], [-1.0, 6.35, 50.59], [-6.0, -2.32, 48.68], [-5.0, 2.88, 48.19], [-6.0, -2.32, 46.46], [-5.0, 2.88, 45.97], [-1.0, 6.35, 44.06], [-6.0, -2.32, 42.15], [-5.0, 2.88, 41.66], [-5.99, -2.32, 39.92], [-5.01, 2.87, 39.45], [-1.0, 6.33, 37.54], [-0.0, 1.1, 35.73], [-4.88, 2.9, 34.92]], "largest_force_eV_per_A": 0.022}, "notes_on_the_results": {"warnings": ["In the slab of Hf₂N₂S, the elements' potentials have shifted from the bulk's by amounts that differ by 0.30 eV, and their mean places its edges."]}, "run_times": ["structure search with the learned potential PET-MAD and D3 (140 atoms): 146 s on 16 vCPUs (Intel Xeon).", "r²SCAN+rVV10 potentials and edges of a bulk crystal in our DFT code, 2 runs (5 atoms): 5 to 6 s each on 16 vCPUs (AMD EPYC).", "HSE06 band edges of a bulk crystal in our DFT code, 2 runs (5 atoms): 7 to 8 s each on 16 vCPUs (AMD EPYC).", "r²SCAN+rVV10 relaxation of a slab in our DFT code, 3 runs (60 to 140 atoms): 59 to 863 s each on 16 vCPUs (AMD EPYC).", "r²SCAN+rVV10 single point of a slab in our DFT code, 3 runs (60 to 140 atoms): 35 to 738 s each on 16 vCPUs (AMD EPYC, Intel Xeon)."]}